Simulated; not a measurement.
{"material": "P-3m1 MgAl₂C₂(0001) on R-3m LiCoO₂(0001)", "family": "junctions of semiconductors and insulators", "design": {"substrate": "LiCoO2", "film": "MgAl2C2", "fit": 1}, "method": "One abrupt interface between two stoichiometric slabs in vacuum, at 0 K, with the film strained to the substrate. Indices are on the axes of each space group's standard setting. Each crystal was relaxed beforehand in r²SCAN+rVV10 in VASP. The learned potential PET-MAD ranked its faces and endings, and with D3 chose the arrangement, and but for magnetic metals and some other magnets set the film's thinning and inner displacements and each slab's far face, which DFT holds as they are. r²SCAN+rVV10 in our DFT code (PAW, 480 eV, dipole correction) relaxed up to 6 Å on each side of the interface, and the same atoms of each slab alone, for up to three pairs of endings. The values are those of the pair with the highest work of separation less the cost of its two cuts, which is the potential's less what the bare slabs gain in DFT. Band edges are those of the unstrained bulk crystals in HSE06, plus any spin–orbit shift from r²SCAN in VASP, lined up by the atoms' potentials in each slab's middle, and followed to the interface along any field there.", "check_against_measurements": {"summary": "The valence offsets were compared with published measurements on 103 pairs, whatever face was measured, and the conduction offsets on 40, many of them derived from measured gaps. They were 0.91 and 0.93 eV off (root mean square). Half of the valence offsets were within 0.38 eV, but 19 missed by over 1 eV, and the worst by 3.9 eV. Sorted afterwards, those with a face that is said to be made neutral by a partly filled plane, or with a warning of a field, did no better than predicting no change, and those with a gap of over 6 eV were about 1.2 eV off. The work and the dipole are unchecked. About a fifth of the library was added after this comparison: most of its magnets, ordered alloys and semimetals, every crystal of over 24 atoms, and those with Pr, Nd or a noble gas.", "properties": {"valence offset": {"bar": "missed, with a mean error in a change of 0.92 eV, against a bar of 0.35 and 1.76 for predicting no change", "least_change_taken_as_resolved": "0.95 eV"}, "conduction offset": {"bar": "missed, with a mean error in a change of 0.70 eV, against a bar of 0.35 and 1.42 for predicting no change", "least_change_taken_as_resolved": "0.95 eV"}}}, "known_limit": "Our DFT code often warns that a k-mesh, which is shifted off Γ, lacks the crystal's symmetry. For 107 bulk crystals with that warning, the HSE06 gaps were within 0.1 eV of VASP's. Its effect on the slabs is untested.", "warnings": ["LiCoO₂ is taken to have no magnetic order, and so has no spin here, whether or not r²SCAN would give it a moment.", "Nothing tests how far the two crystals would react in time, or whether this interface could be grown. Other faces, endings or oxygen contents can give very different values."], "caution": "Some of these results are doubtful; see the notes after them.", "substrate": {"formula": "LiCoO2", "space_group": "R-3m", "lattice_lengths_A": [2.803, 2.803, 13.86], "face": "(0001)", "cells_in_the_ending": 2, "outer_planes_before_relaxing": "Li, O₂ at 1.3 Å, Co₂ at 2.3 Å", "on_the_relaxed_bare_face": "each element's outermost atom lies at a depth of 0.0 Å for Li, 0.9 Å for O and 1.9 Å for Co", "hse06_gap_eV": 4.25, "r2scan_rvv10_gap_without_spin_orbit_coupling_eV": 1.92, "spin_orbit_coupling_included": false, "bare_ionisation_energy_eV": 4.04, "bare_electron_affinity_eV": -0.21}, "film": {"formula": "MgAl2C2", "space_group": "P-3m1", "lattice_lengths_A": [3.366, 3.366, 5.76], "face": "(0001)", "cells_in_the_ending": 1, "outer_planes_before_relaxing": "Al, C at 0.5 Å, Mg at 2.0 Å", "on_the_relaxed_bare_face": "each element's outermost atom lies at a depth of 0.0 Å for Al, 0.5 Å for C and 2.0 Å for Mg", "note": "The lattice lengths are the unstrained crystal's, and the bare levels the strained film's.", "hse06_gap_eV": 2.53, "r2scan_rvv10_gap_without_spin_orbit_coupling_eV": 2.13, "spin_orbit_coupling_included": false, "bare_ionisation_energy_eV": 3.63, "bare_electron_affinity_eV": 1.11}, "fit": "3 cells of MgAl₂C₂(0001) on 4 of LiCoO₂(0001), with [01-10] along [1-210], in 27.2 Å² and 124 atoms; the film is strained by −3.9% and −3.9% in the plane and +1.7% along its normal", "values": {"valence_offset_eV": 1.73, "conduction_offset_eV": 0.01, "work_of_separation_J_per_m2": 0.64, "shortest_distance_across_A": 2.36, "interface_dipole_eV": 1.32, "alignment": "between types I and II, as the two conduction edges are nearly level"}, "standard_errors": {}, "definitions": {"valence_offset_eV": "The film's valence edge less the substrate's.", "conduction_offset_eV": "The film's conduction edge less the substrate's.", "work_of_separation_J_per_m2": "The energy to part the interface into two relaxed slabs, with the film still strained.", "shortest_distance_across_A": "The shortest distance between an atom of the substrate and one of the film.", "interface_dipole_eV": "How far joining raises the film's levels against the substrate's, from where a common vacuum level puts them."}, "search": ["the learned potential PET-MAD, with D3's dispersion, relaxed 32 placings, and has a work of separation of 0.63 J/m² for this one", "LiCoO₂(0001) is made neutral by a partly filled outer plane, and ends, before relaxing and in 2 cells of its face, in Li, O₂ at 1.3 Å, Co₂ at 2.3 Å", "MgAl₂C₂ ends, before relaxing and in one cell of its face, in Al, C at 0.5 Å, Mg at 2.0 Å"], "other_endings": [], "bonding": "shortest distance across 2.36 Å (C–Li, the film's atom first); contacts within 1.17 times their covalent radii and 0.7 Å of both atoms' shortest: C–Li 3.7 per nm² at 2.36 Å, Al–Li 14.7 per nm² at 2.57–2.69 Å", "structure": {"cell_A": [[-5.606, 0.0, 0.0], [2.803, -4.855, 0.0], [0.0, 0.0, 56.0]], "symbols": "Li O O Co Co O O Li Li O O Co Co O O Li Li O O Co Co O O Li Li O O Co Co O O Li Li O O Co Co O O Li Li O O Co Co O O Li Li O O Co Co O O Li Li O O Co Co O O Li Al C Mg C Al Al C Mg C Al Al C Mg C Al Al C Mg C Al Al C Mg C Al Al C Mg C Al Al C Mg C Al Al C Mg C Al Al C Mg C Al Al C Mg C Al Al C Mg C Al Al C Mg C Al", "substrate_atoms": 64, "positions_from_the_learned_potential_A": [[-1.44, -4.07, 7.31], [-4.19, -2.42, 8.26], [-1.42, -2.44, 8.19], [0.01, -3.23, 9.21], [-2.81, -3.24, 9.26], [-1.39, -4.04, 10.26], [-0.02, -1.63, 10.24], [-1.4, -2.43, 11.55], [-2.8, -4.85, 11.56], [-2.8, -3.24, 12.86], [-0.0, -3.24, 12.86], [0.0, -1.62, 13.88], [-1.4, -4.05, 13.88], [-1.4, -2.43, 14.9], [-2.8, -4.86, 14.9], [0.0, -3.24, 16.19], [-2.8, -3.24, 16.19], [-1.4, -4.05, 17.48], [-0.0, -1.62, 17.48], [-2.8, -4.86, 18.5], [-1.4, -2.43, 18.5], [0.0, -3.24, 19.52], [-2.8, -3.24, 19.52], [-0.01, -1.62, 20.82], [-1.4, -4.04, 20.83], [-1.41, -2.44, 22.12], [-4.19, -2.43, 22.14], [-2.82, -3.24, 23.17], [0.01, -3.23, 23.13], [0.02, -1.62, 24.11], [-1.41, -4.02, 24.21], [-1.27, -2.34, 25.09], [-2.85, -1.64, 7.31], [-2.79, -4.85, 8.26], [-2.82, -0.01, 8.19], [-1.39, -0.81, 9.21], [-4.21, -0.81, 9.26], [-2.79, -1.61, 10.26], [1.39, -4.06, 10.24], [-2.8, -0.0, 11.55], [-4.2, -2.43, 11.56], [-4.2, -0.81, 12.86], [-1.4, -0.81, 12.86], [1.4, -4.05, 13.88], [-2.8, -1.62, 13.88], [0.0, -4.86, 14.9], [-4.2, -2.43, 14.9], [-1.4, -0.81, 16.19], [-4.2, -0.81, 16.19], [-2.8, -1.62, 17.48], [1.4, -4.05, 17.48], [-4.2, -2.43, 18.5], [0.0, -4.86, 18.5], [-1.4, -0.81, 19.52], [-4.2, -0.81, 19.52], [1.4, -4.04, 20.82], [-2.8, -1.61, 20.83], [-2.81, -0.0, 22.12], [-2.79, -4.84, 22.14], [-4.21, -0.81, 23.15], [-1.39, -0.81, 23.12], [1.37, -4.06, 24.15], [-2.78, -1.63, 24.16], [-2.87, -0.05, 25.07], [-0.65, -2.32, 48.69], [-1.59, -0.7, 48.2], [-2.52, -2.32, 46.64], [-0.65, -2.32, 45.07], [-1.58, -0.7, 44.59], [-0.65, -2.32, 42.82], [-1.58, -0.7, 42.33], [-2.52, -2.32, 40.77], [-0.65, -2.32, 39.21], [-1.58, -0.7, 38.72], [-0.65, -2.32, 36.96], [-1.58, -0.7, 36.47], [-2.52, -2.32, 34.91], [-0.65, -2.32, 33.35], [-1.58, -0.7, 32.86], [-0.65, -2.32, 31.1], [-1.59, -0.71, 30.6], [-2.56, -2.35, 29.04], [-0.66, -2.37, 27.32], [-1.53, -0.68, 27.12], [2.15, -3.94, 48.69], [1.22, -2.32, 48.2], [0.28, -3.94, 46.64], [2.15, -3.94, 45.07], [1.22, -2.32, 44.59], [2.15, -3.94, 42.82], [1.22, -2.32, 42.33], [0.28, -3.94, 40.77], [2.15, -3.94, 39.21], [1.22, -2.32, 38.72], [2.15, -3.94, 36.96], [1.22, -2.32, 36.47], [0.28, -3.94, 34.91], [2.15, -3.94, 33.35], [1.22, -2.32, 32.86], [2.15, -3.94, 31.09], [1.21, -2.32, 30.6], [0.28, -3.91, 29.03], [2.15, -3.93, 27.63], [1.24, -2.36, 26.89], [-3.45, -0.7, 48.69], [-1.59, -3.94, 48.2], [0.28, -0.7, 46.64], [-3.45, -0.7, 45.07], [-1.58, -3.94, 44.59], [-3.45, -0.7, 42.82], [-1.58, -3.94, 42.33], [0.28, -0.7, 40.77], [-3.45, -0.7, 39.21], [-1.58, -3.94, 38.72], [-3.45, -0.7, 36.96], [-1.58, -3.94, 36.47], [0.28, -0.7, 34.91], [-3.45, -0.7, 33.35], [-1.58, -3.94, 32.86], [-3.45, -0.7, 31.1], [-1.58, -3.94, 30.61], [0.32, -0.7, 29.08], [-3.44, -0.72, 27.39], [-1.66, -3.99, 26.99]], "relaxed_positions_A": [[-1.44, -4.07, 7.31], [-4.19, -2.42, 8.26], [-1.42, -2.44, 8.19], [0.01, -3.23, 9.21], [-2.81, -3.24, 9.26], [-1.39, -4.04, 10.26], [-0.02, -1.63, 10.24], [-1.4, -2.43, 11.55], [-2.8, -4.85, 11.56], [-2.8, -3.24, 12.86], [0.0, -3.24, 12.86], [0.0, -1.62, 13.88], [-1.4, -4.05, 13.88], [-1.4, -2.43, 14.9], [-2.8, -4.86, 14.9], [0.0, -3.24, 16.19], [-2.8, -3.24, 16.19], [-1.4, -4.05, 17.48], [0.0, -1.62, 17.48], [-2.8, -4.86, 18.5], [-1.4, -2.43, 18.5], [0.0, -3.24, 19.52], [-2.8, -3.24, 19.52], [-0.01, -1.62, 20.8], [-1.4, -4.04, 20.82], [-1.41, -2.43, 22.1], [-4.2, -2.42, 22.11], [-2.82, -3.24, 23.15], [0.01, -3.23, 23.11], [0.02, -1.62, 24.09], [-1.41, -4.02, 24.18], [-1.28, -2.36, 25.08], [-2.85, -1.64, 7.31], [-2.79, -4.85, 8.26], [-2.82, -0.01, 8.19], [-1.39, -0.81, 9.21], [-4.21, -0.81, 9.26], [-2.79, -1.61, 10.26], [1.39, -4.06, 10.24], [-2.8, -0.0, 11.55], [-4.2, -2.43, 11.56], [-4.2, -0.81, 12.86], [-1.4, -0.81, 12.86], [1.4, -4.05, 13.88], [-2.8, -1.62, 13.88], [0.0, -4.86, 14.9], [-4.2, -2.43, 14.9], [-1.4, -0.81, 16.19], [-4.2, -0.81, 16.19], [-2.8, -1.62, 17.48], [1.4, -4.05, 17.48], [-4.2, -2.43, 18.5], [0.0, -4.86, 18.5], [-1.4, -0.81, 19.52], [-4.2, -0.81, 19.52], [1.4, -4.05, 20.8], [-2.8, -1.62, 20.81], [-2.81, -0.0, 22.1], [-2.79, -4.85, 22.11], [-4.21, -0.81, 23.13], [-1.39, -0.8, 23.11], [1.37, -4.05, 24.13], [-2.78, -1.63, 24.14], [-2.89, -0.05, 25.06], [-0.65, -2.32, 48.76], [-1.58, -0.7, 48.27], [-2.52, -2.32, 46.71], [-0.65, -2.32, 45.14], [-1.58, -0.7, 44.66], [-0.65, -2.32, 42.89], [-1.58, -0.7, 42.4], [-2.52, -2.32, 40.84], [-0.65, -2.32, 39.28], [-1.58, -0.7, 38.79], [-0.65, -2.32, 37.03], [-1.58, -0.7, 36.54], [-2.52, -2.32, 34.98], [-0.65, -2.32, 33.42], [-1.58, -0.7, 32.93], [-0.65, -2.32, 31.16], [-1.58, -0.71, 30.66], [-2.56, -2.34, 29.09], [-0.65, -2.37, 27.36], [-1.53, -0.68, 27.16], [2.16, -3.94, 48.76], [1.22, -2.32, 48.27], [0.29, -3.94, 46.71], [2.16, -3.94, 45.14], [1.22, -2.32, 44.66], [2.16, -3.94, 42.89], [1.22, -2.32, 42.4], [0.29, -3.94, 40.84], [2.16, -3.94, 39.28], [1.22, -2.32, 38.79], [2.16, -3.94, 37.03], [1.22, -2.32, 36.54], [0.29, -3.94, 34.98], [2.16, -3.94, 33.42], [1.22, -2.32, 32.93], [2.15, -3.94, 31.15], [1.22, -2.31, 30.66], [0.29, -3.91, 29.08], [2.15, -3.93, 27.7], [1.25, -2.36, 26.94], [-3.45, -0.7, 48.76], [-1.58, -3.94, 48.27], [0.29, -0.7, 46.71], [-3.45, -0.7, 45.14], [-1.58, -3.94, 44.66], [-3.45, -0.7, 42.89], [-1.58, -3.94, 42.4], [0.29, -0.7, 40.84], [-3.45, -0.7, 39.28], [-1.58, -3.94, 38.79], [-3.45, -0.7, 37.03], [-1.58, -3.94, 36.54], [0.29, -0.7, 34.98], [-3.45, -0.7, 33.42], [-1.58, -3.94, 32.93], [-3.44, -0.7, 31.16], [-1.58, -3.94, 30.67], [0.33, -0.71, 29.13], [-3.44, -0.72, 27.46], [-1.65, -4.0, 27.06]], "largest_force_eV_per_A": 0.07}, "notes_on_the_results": {"warnings": ["LiCoO₂'s bare levels, and so the dipole, are those of its partly filled plane, and may be far from a real surface's. So may the line-up, where the crystals hardly bond."]}, "run_times": ["structure search with the learned potential PET-MAD and D3 (124 atoms): 220 s on 16 vCPUs (AMD EPYC).", "r²SCAN+rVV10 potentials and edges of a bulk crystal in our DFT code, 2 runs (4 to 5 atoms): 4 to 6 s each on 16 vCPUs (AMD EPYC).", "HSE06 band edges of a bulk crystal in our DFT code, 2 runs (4 to 5 atoms): 6 s each on 16 vCPUs (AMD EPYC).", "r²SCAN+rVV10 relaxation of a slab in our DFT code, 3 runs (60 to 124 atoms): 53 to 254 s each on 16 vCPUs (AMD EPYC).", "r²SCAN+rVV10 single point of a slab in our DFT code, 3 runs (60 to 124 atoms): 44 to 319 s each on 16 vCPUs (AMD EPYC, Intel Xeon)."]}